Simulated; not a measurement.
{"formula": "Y7Ni2Zn", "space_group": "P4/mbm", "property": "a calculation that gave no result", "of": {"calculation": "magnetocrystalline anisotropy", "settings": {"functional": "r2SCAN", "self-consistent": false}}, "method": {"name": "magnetocrystalline anisotropy, for the crystal as relaxed in r²SCAN", "program": "dft"}, "caution": "The crystal's structure or ground state is in some doubt; see the notes after the results.", "structure": {"cell": {"a": 11.915, "c": 3.617}, "sites": [["Y", "2c", 0, 0.5, 0.5], ["Y", "4g", 0.1844, 0.6844, 0], ["Y", "8j", 0.059, 0.2054, 0.5], ["Ni", "4g", 0.3661, 0.8661, 0], ["Zn", "2a", 0, 0, 0]], "relaxed_in": "r²SCAN", "starting_structure": "a guess, made by putting other elements into another crystal's structure, and relaxing or resizing it with learned potentials"}, "ground_state": {"method": "r²SCAN", "program": "dft", "energy_above_hull_meV_per_atom": 17, "magnetic_order": "ferromagnetic", "kind_of_order_is_decided_in_this_method": false}, "notes_on_the_results": {"notes": ["The anisotropy is not settled, since the spins' response to spin–orbit coupling could not be solved.", "The remaining notes are on the crystal's structure and ground state.", "The magnetic order is undecided, since the lowest states are too close to rank with confidence. DFT often gives a metal weak moments that the real one lacks, so this one's may not be real."]}, "run_times": {"this_calculation": ["r²SCAN single point with force-theorem magnetic anisotropy, stopped by an error (20 atoms, 108 k-points, spin-polarised): 3.6 min on 16 vCPUs (Intel Xeon)."]}}